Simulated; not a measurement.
{"film": "amorphous Ga–Zn oxide (Ga:Zn = 2:1)", "defect": "two H in an oxygen vacancy", "series": "Pairs of H in oxygen vacancies in amorphous Ga–Zn oxide (Ga:Zn = 2:1), from site to site", "method": "Plane-wave PAW DFT in our DFT code, at the one k-point (¼, ¼, ¼) and at the film's own fixed lattice. r²SCAN found the structures, with the middle of a smooth cutoff at 330 eV in the searches and then at 540 eV. HSE06, DD-PBE0 and HISS are single points at those structures, at 510 eV. DD-PBE0 has 1/ε∞ = 0.313 of exact exchange, by the film's calculated ε∞, and HISS is a double range-separated hybrid. An even number of electrons was relaxed without spin, and then tested for a lower magnetic state in r²SCAN, but in the hybrids only at saddles with a narrow gap. \"HSE06, relaxed\" is no single point, but has each structure converged again in HSE06. At each charge DFT relaxed starting structures about the site, and for a full shell that stayed there a learned potential proposed more. The lowest form at the site was taken, which needn't be the lowest in the cell. Where hops were searched, it then settled, step by step, into any lower minimum that it reaches with its electrons kept, either over less than 0.2 eV or, if that minimum is no hop away, by a way no higher than its lowest hop. Values are for the settled form unless they say otherwise. At charge 0 only forms with both H on metals were searched, and others may lie lower. At +2, which was searched less widely, the pair is H₂, or one H on metal with a hydroxyl near it. A hop moves an O or H by over 1.5 Å to another site, or changes what an H is bonded to. It keeps any trapped electrons at every minimum and saddle on its way, and in r²SCAN has a barrier back of at least 0.15 eV. Its barrier is r²SCAN's highest saddle over the start, with no zero-point energy or correction for images. Where it has several, those within 0.1 eV of that one were tested too, and some lower ones, as where its prefactor is large. Its rate adds the waiting time over any of them that lengthens the wait by a quarter or more in some method. An untested one may still be the slowest. A rate is along that one way, and counts no time in any minimum but the start. A hop's end may fall further. A single hop may be undone, so these aren't the activation energies of diffusion. Climbing-image nudged elastic bands (NEBs) ran towards the likeliest neighbouring minima. A saddle was sought at each hump, and any that converged was relaxed down both sides, until saddles, or NEBs with no hump, joined the two ends, or a few rounds had run. The lowest hops found are given, with each sort of end in turn. Rates are from harmonic transition-state theory with quantum modes and no thermal expansion, times Skodje and Truhlar's tunnelling factor for a parabolic barrier. A prefactor is one saddle's rate divided by exp(−barrier/kT), so it includes the zero-point energy, which the barrier leaves out. Every method's rate has r²SCAN's prefactor, in which any other mode within 15 cm⁻¹ of zero counts as 15. The modes are the whole cell's, at the lower cutoff. Structures and charges are r²SCAN's. In, Ga and Zn count as bonded to O within 2.65, 2.35 and 2.5 Å, and to H within 2.45, 2.2 and 2.25. A bond to O is broken or made if it passes that by 0.15 Å on both sides. Coordinates are in Å from the O, the vacant site, the H or the middle of two H.", "film's_making": "The film is modelled by 8 cubic, periodic and stoichiometric cells of 168 atoms, with no surface and no hydrogen of their own. A learned potential cooled each from a melt, at 10 K/ps from 1,900 to 700 K, at no pressure. r²SCAN relaxed the cells to zero pressure, though a cube keeps a shear stress of about 1 GPa, and aged them: it put a vacancy (neutral, and +2) or a proton at each O, or a hydride beside each metal atom, relaxed, undid that and relaxed again, and kept any form that was over 0.04 eV lower with no O–O or metal–metal bond. A wider search can still find lower ones. A sputtered or ALD film isn't made so, and its structure may differ.", "known_errors": "At 34 sites r²SCAN's search was repeated with twice the effort and another seed. Of their 50 lowest barriers, 37 stayed within 0.05 eV. The rest moved by a median of 24%, and three several-fold, mostly as the defect began in another form. At the full cutoff and with opposite finite differences, 12 hops' r²SCAN prefactors moved by 0.08 of a decade (root mean square; 20%), but the harmonic approximation itself wasn't tested. Converged again in cells eight times as large, in r²SCAN at the lower cutoff, 61 barriers moved by 0.10 eV (root mean square; 12% of their mean), and most where the defect rearranges the film widely. Nine more had saddles whose filled level lay over r²SCAN's conduction edge or within 0.3 eV of it, and at least four of those ionised. Even with their electrons kept at the defect, the nine fell by 25% on average (17% in HSE06 at those structures), and two by over 75%. At the same structures, 31 r²SCAN barriers differed in VASP by 0.05 eV (root mean square; 6%). Against the RPA at the same structures, 36 barriers of defects with H were on average 12% lower in r²SCAN, and 7 to 8% in HSE06 and DD-PBE0, while HISS's scattered by 12%. For 24 of bare vacancies, the root mean square difference was 5% in HSE06 and DD-PBE0, 10% in r²SCAN and 14% in HISS.", "lab_check": "We found no measured barrier or rate that is known to be this defect's, so these values are unchecked. Models of films' anneals and transistors' drift that were built on like calculations have missed their tests against measurements.", "cell": {"atoms": "Ga48 Zn24 O96", "side_Å": 12.8, "film's_density_g/cm³": 5.08}, "site": "cell 4, site 104 (Ga2Zn), an O that was chosen at random, apart from its cell's others", "charges": [{"charge": "0", "start": {"vacant_O_site_in_the_perfect_film": {"its_metals_(and_how_many_O_each_has)": "Ga at 1.83 Å (4 O), Ga at 1.84 Å (5 O), Zn at 2.02 Å (4 O)", "Bader_charge_e": -1.32, "electron's_potential_energy_over_the_mean_at_O_eV": 0.25}, "hydrogen_is": "two H on metals", "hydrogen": [{"nearest_O_Å": 2.746, "its_metals": "Ga at 1.56 Å (3 O)", "other_H_Å": 2.53, "Bader_charge_e": -0.4}, {"nearest_O_Å": 2.707, "its_metals": "Ga at 1.60 Å (3 O), Zn at 1.97 Å (3 O)", "other_H_Å": 2.53, "Bader_charge_e": -0.44}]}, "search": "91 relaxations at neighbouring places, 27 NEBs and 31 saddles", "hops": [{"hop": "H moves among the metals", "saddles_on_the_way": 3, "at_the_highest": "a rearrangement on the way", "H_moves_Å": [1.62, 1.38], "film's_change": {"furthest_move": "Ga by 1.36 Å", "move_over_0.5_Å": "2 Ga, 8 O and 2 Zn", "bonds_broken": "5 Ga–O and 2 Zn–O", "bonds_made": "2 Ga–O and 1 Zn–O"}, "saddle": {"its_unstable_mode_moves_most": "Ga", "hydrogen": [{"nearest_O_Å": 2.322, "its_metals": "Ga at 1.71 Å (3 O), Ga at 2.02 Å (3 O)", "other_H_Å": 2.337, "Bader_charge_e": -0.48}, {"nearest_O_Å": 2.699, "its_metals": "Ga at 1.60 Å (3 O), Ga at 1.91 Å (3 O)", "other_H_Å": 2.337, "Bader_charge_e": -0.44}], "atoms_within_3.5_Å_of_the_moving_H_xyz": "H 0.00 0.00 0.00; Ga 1.47 0.85 -0.22; Ga 0.66 -1.71 -0.85; O 2.13 -0.91 -0.15; H 0.44 2.20 0.65; O -0.35 -1.13 -2.29; Zn -2.08 0.13 -1.78; O -1.37 1.98 -1.52; O 1.52 1.52 -1.98; O -2.95 -0.19 -0.02; Ga -0.91 2.83 0.06; O -0.03 -3.24 -0.22; Ga 0.02 2.26 -2.67", "imaginary_wavenumber_cm⁻¹": 126}, "end": {"hydrogen_is": "two H on metals", "hydrogen": [{"nearest_O_Å": 2.528, "its_metals": "Ga at 1.62 Å (3 O), Zn at 1.85 Å (3 O)", "other_H_Å": 2.231, "Bader_charge_e": -0.44}, {"nearest_O_Å": 2.617, "its_metals": "Ga at 1.55 Å (4 O)", "other_H_Å": 2.231, "Bader_charge_e": -0.43}]}, "end_over_the_start_eV": {"r²SCAN": 0.17, "HSE06": -0.01, "DD-PBE0": -0.15, "HISS": -0.45, "HSE06, relaxed": -0.01}, "barrier_eV": {"r²SCAN": 0.7, "HSE06": 0.59, "DD-PBE0": 0.53, "HISS": 0.37, "HSE06, relaxed": 0.59}, "barrier's_range_across_methods": {"eV": 0.32, "percent_of_their_mean": 58}, "zero-point_change_eV": 0.09, "rates": {"100 °C": {"prefactor_THz": 0.21, "log10_of_the_rate_per_second": {"r²SCAN": 1.9, "HSE06": 3.3, "DD-PBE0": 4.2, "HISS": 6.3, "HSE06, relaxed": 3.4}, "range_in_decades": 4.4, "H's_rate_over_D's": 1.1}, "250 °C": {"prefactor_THz": 0.34, "log10_of_the_rate_per_second": {"r²SCAN": 4.8, "HSE06": 5.8, "DD-PBE0": 6.4, "HISS": 7.9, "HSE06, relaxed": 5.8}, "range_in_decades": 3.1, "H's_rate_over_D's": 1.1}, "400 °C": {"prefactor_THz": 0.4, "log10_of_the_rate_per_second": {"r²SCAN": 6.4, "HSE06": 7.2, "DD-PBE0": 7.6, "HISS": 8.8, "HSE06, relaxed": 7.2}, "range_in_decades": 2.4, "H's_rate_over_D's": 1.1}}}, {"hop": "from two H on metals to H₂", "saddles_on_the_way": 2, "H_moves_Å": [0.51, 2.58], "film's_change": {"furthest_move": "Zn by 1.31 Å", "move_over_0.5_Å": "3 Zn, 3 Ga and 11 O", "bonds_broken": "4 Ga–O and 1 Zn–O", "bonds_made": "2 Ga–O and 2 Zn–O"}, "saddle": {"its_unstable_mode_moves_most": "H", "hydrogen": [{"nearest_O_Å": 2.505, "its_metals": "Ga at 1.75 Å (3 O)", "other_H_Å": 1.074, "Bader_charge_e": -0.31}, {"nearest_O_Å": 2.53, "its_metals": "Ga at 1.90 Å (3 O), Ga at 2.09 Å (3 O)", "other_H_Å": 1.074, "Bader_charge_e": -0.11}], "atoms_within_3.5_Å_of_the_moving_H_xyz": "H 0.00 0.00 0.00; H -0.38 -1.00 -0.01; Ga 1.72 0.45 -0.67; Ga -0.61 1.95 -0.41; Ga 0.39 -2.19 -1.03; O 2.01 -1.39 -0.65; O -1.24 1.30 -2.05; O -2.23 1.76 0.58; O -2.87 -0.87 -0.54; Zn -2.05 -0.49 -2.30; Ga -3.00 0.11 0.99; O 1.72 0.98 -2.47; O -0.32 -1.67 -2.67; O -2.09 -0.29 2.56; O 0.29 1.50 2.98; O 0.60 -1.65 2.98; O 2.84 0.35 1.97", "imaginary_wavenumber_cm⁻¹": 874}, "end": {"hydrogen_is": "H₂", "hydrogen": [{"nearest_O_Å": 2.28, "other_H_Å": 0.749, "Bader_charge_e": 0.01}, {"nearest_O_Å": 2.404, "other_H_Å": 0.749, "Bader_charge_e": -0.03}], "trapped_electrons": {"of_the_highest_filled_level": "Ga with 3 O has 21% (and gains 0.64 e), Ga with 3 O has 20% (and gains 0.61 e)", "closest_of_those_metals": "Ga–Ga at 2.51 Å, against 3.21 in the perfect film"}}, "end_over_the_start_eV": {"r²SCAN": -0.23, "HSE06": -0.3, "DD-PBE0": -0.31, "HISS": -0.45}, "barrier_eV": {"r²SCAN": 1.37, "HSE06": 1.35, "DD-PBE0": 1.38, "HISS": 1.33, "HSE06, relaxed": 1.35}, "barrier's_range_across_methods": {"eV": 0.05, "percent_of_their_mean": 3}, "zero-point_change_eV": 0.01, "rates": {"100 °C": {"prefactor_THz": 7.3, "log10_of_the_rate_per_second": {"r²SCAN": -5.6, "HSE06": -5.4, "DD-PBE0": -5.7, "HISS": -5.1, "HSE06, relaxed": -5.3}, "range_in_decades": 0.6, "H's_rate_over_D's": 2.8}, "250 °C": {"prefactor_THz": 5.3, "log10_of_the_rate_per_second": {"r²SCAN": -0.5, "HSE06": -0.3, "DD-PBE0": -0.5, "HISS": -0.1, "HSE06, relaxed": -0.3}, "range_in_decades": 0.4, "H's_rate_over_D's": 2.1}, "400 °C": {"prefactor_THz": 4.5, "log10_of_the_rate_per_second": {"r²SCAN": 2.4, "HSE06": 2.5, "DD-PBE0": 2.3, "HISS": 2.7, "HSE06, relaxed": 2.6}, "range_in_decades": 0.3, "H's_rate_over_D's": 1.8}}, "notes": ["At the end, relaxing in HSE06 led to another structure, with a move of 0.5 Å, so that has no value."]}, {"hop": "from two H on metals to one H on metal and a hydroxyl", "saddles_on_the_way": 2, "H_moves_Å": [0.33, 2.74], "film's_change": {"furthest_move": "Zn by 1.42 Å", "move_over_0.5_Å": "2 Zn, 1 Ga and 7 O", "bonds_broken": "4 Ga–O", "bonds_made": "2 Zn–O"}, "saddle": {"its_unstable_mode_moves_most": "H", "hydrogen": [{"nearest_O_Å": 2.581, "its_metals": "Ga at 1.57 Å (3 O)", "other_H_Å": 3.13, "Bader_charge_e": -0.42}, {"nearest_O_Å": 1.477, "its_metals": "Ga at 1.76 Å (3 O)", "other_H_Å": 3.13, "Bader_charge_e": 0.04}], "atoms_within_3.5_Å_of_the_moving_H_xyz": "H 0.00 0.00 0.00; O 1.16 -0.28 0.87; Ga 0.34 -0.40 -1.68; Ga 2.08 1.27 0.05; Zn 0.01 -0.68 2.42; O -1.22 0.73 2.08; Ga -1.94 1.21 -1.18; O 2.06 0.38 -1.54; O 0.52 -2.23 -1.65; O 1.05 2.46 1.00; Ga -0.53 2.39 1.92; H -2.03 -2.26 -0.75; Zn 2.50 -1.63 1.27; O -0.89 -2.41 2.04; O -1.81 2.72 0.46; O 0.32 0.19 -3.44", "imaginary_wavenumber_cm⁻¹": 1305}, "end": {"hydrogen_is": "one H on metal and a hydroxyl", "hydrogen": [{"nearest_O_Å": 2.53, "its_metals": "Ga at 1.57 Å (3 O)", "other_H_Å": 3.276, "Bader_charge_e": -0.42}, {"nearest_O_Å": 0.975, "next_O_Å": 1.97, "between_those_O_Å": 2.9, "nearest_O's_metals": "Zn at 1.90 Å (4 O), Zn at 1.96 Å (4 O)", "other_H_Å": 3.276, "Bader_charge_e": 0.58}], "trapped_electrons": {"of_the_highest_filled_level": "Ga with 3 O has 20% (and gains 0.64 e), Ga with 3 O has 20% (and gains 0.63 e)", "closest_of_those_metals": "Ga–Ga at 2.48 Å, against 3.21 in the perfect film"}}, "end_over_the_start_eV": {"r²SCAN": 0.07, "HSE06": -0.06, "DD-PBE0": -0.07, "HISS": -0.16, "HSE06, relaxed": -0.1}, "barrier_eV": {"r²SCAN": 1.69, "HSE06": 1.76, "DD-PBE0": 1.83, "HISS": 1.89, "HSE06, relaxed": 1.75}, "barrier's_range_across_methods": {"eV": 0.2, "percent_of_their_mean": 11}, "zero-point_change_eV": -0.03, "rates": {"100 °C": {"prefactor_THz": 180.0, "log10_of_the_rate_per_second": {"r²SCAN": -8.6, "HSE06": -9.5, "DD-PBE0": -10.5, "HISS": -11.3, "HSE06, relaxed": -9.4}, "range_in_decades": 2.7, "H's_rate_over_D's": 4.2}, "250 °C": {"prefactor_THz": 69.0, "log10_of_the_rate_per_second": {"r²SCAN": -2.5, "HSE06": -3.1, "DD-PBE0": -3.8, "HISS": -4.4, "HSE06, relaxed": -3.1}, "range_in_decades": 1.9, "H's_rate_over_D's": 2.3}, "400 °C": {"prefactor_THz": 50.0, "log10_of_the_rate_per_second": {"r²SCAN": 1.0, "HSE06": 0.5, "DD-PBE0": 0.0, "HISS": -0.5, "HSE06, relaxed": 0.6}, "range_in_decades": 1.5, "H's_rate_over_D's": 1.9}}}]}], "note_on_the_runs": "A run of rough relaxations has up to four, with the time of all and the steps of the longest.", "run_times": ["rough r²SCAN relaxations of a search, in our DFT code, 24 runs (169 atoms): 509 to 1,860 s each on 4 vCPUs (AMD EPYC, Intel Xeon).", "rough r²SCAN bands, with their saddles and descents, in our DFT code, 27 runs (169 atoms): 154 to 4,935 s each on 4 vCPUs (AMD EPYC, Intel Xeon).", "r²SCAN saddle search and single point, in our DFT code, 3 runs (169 atoms): 195 to 228 s each on 8 vCPUs (AMD EPYC).", "single points in HSE06, DD-PBE0, HISS, with the search for lower states, in our DFT code, 6 runs (169 atoms): 38 to 63 s each on one H100.", "HSE06 saddle search and single point, in our DFT code, 3 runs (169 atoms): 29 to 44 s each on one H100.", "r²SCAN relaxation and single point, in our DFT code, 3 runs (169 atoms): 145 to 518 s each on 8 vCPUs (AMD EPYC, Intel Xeon).", "HSE06 relaxation and single point, in our DFT code, 3 runs (169 atoms): 23 to 34 s each on one H100.", "the whole cell's rough r²SCAN force constants, by finite differences, in our DFT code, 4 runs (169 atoms): 170 to 198 s each on one H100."]}